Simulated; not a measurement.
{"formula": "Ta5Se8", "space_group": "C2/m", "property": "surface energy and work function", "of": {"face": "(0 0 1)", "termination": "half a plane of Se, with half a plane of Ta at 0.99 Å, half a plane of Se at 1.98 Å and Se at 2.11 Å beneath it as cut"}, "method": {"name": "r²SCAN on a slab", "program": "dft"}, "notes": ["The cut isn't flat, but goes round some atoms.", "The cut breaks 11.1 Ta–Se (2.53 to 2.79 Å) and 4.4 Ta–Ta (3.01 Å) bonds per nm², for the two new faces together.", "The slab is bare and stoichiometric. A learned potential (PET-OMat) chose its cut and starting positions, from which r²SCAN relaxed it, with its middle held.", "The values leave out spin–orbit coupling.", "The remaining notes are on the crystal's structure and ground state.", "The magnetic orders were compared without spin–orbit coupling, which is strong on Ta, and can change which is lowest.", "r²SCAN can give a metal moments that are too large, or that the real one lacks, and can choose the wrong order."], "caution": "Some of these results are doubtful; see the notes after them.", "values": {"surface_energy_J_per_m2": null, "work_function_eV": null}, "structure": {"cell": {"a": 12.376, "b": 7.289, "c": 8.609, "beta": 134.56}, "sites": [["Ta", "2a", 0, 0, 0], ["Ta", "4h", 0, 0.3072, 0.5], ["Ta", "4i", 0.2866, 0, 0.0652], ["Se", "4i", 0.0112, 0, 0.3175], ["Se", "4i", 0.427, 0, 0.6617], ["Se", "8j", 0.2061, 0.2571, 0.1721]], "relaxed_in": "r²SCAN", "starting_structure": "a guess, made by putting other elements into another crystal's structure, and relaxing or resizing it with learned potentials", "slab": {"atoms": 52, "thickness_A": 12.3, "surface_cell": {"a": 7.29, "b": 12.38, "gamma": 90.0}}}, "ground_state": {"method": "r²SCAN", "program": "dft", "energy_above_hull_meV_per_atom": 31, "magnetic_order": "antiferromagnetic"}, "notes_on_the_results": {"notes": ["The slab, or the cell that it's set against, may not have kept the crystal's state of spins and orbitals. So its figures are unreliable, and none is given as a value."], "on_the_method": {"known_error": "None applies, since it gives no value."}}, "run_times": {"this_property": ["The learned potential PET-OMat, first guess at the structure, which DFT may not use (26 atoms): 13 s on 4 vCPUs (Intel Xeon).", "The learned potential PET-OMat, screening and relaxations of candidate slabs, 3 runs (at most 96 atoms): from 71 s (1 face) to 3.0 min (10 faces) on 16 vCPUs, summing to 5.5 min.", "r²SCAN relaxation in a fixed cell, 6 runs (spin-polarised, cell with vacuum): from 2.5 min (52 atoms, 15 k-points, 8 steps) to 15 min (52 atoms, 18 k-points, 10 steps) on 16 vCPUs, summing to 51 min.", "r²SCAN single point, 8 runs (spin-polarised): from 2.6 min (26 atoms, 64 k-points, cell with vacuum) to 20 min (52 atoms, 240 k-points) on 16 vCPUs (Intel Xeon), summing to 55 min.", "Together these used 30 vCPU-hours.", "These runs were for 4 cuts of its faces together."]}}